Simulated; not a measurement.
{"series": "Pairs of a vacancy of O with a defect on a site of O in rutile SnO2, at the charge +1", "what_changes": "the partner", "about": "These values are gathered from the members' own records, and the series may have further members that aren't given here. A pair of members is compared in the methods that have both. The methods disagree on it if two put it in opposite orders, each by more than any stated margin, and it's otherwise too close to tell if one is within that margin. Signs are counted likewise. A percentage is null where the mean size is within the margin. Agreement between methods doesn't show that they're right.", "quantities": [{"quantity": "the relaxation volume with the Fermi level tied to the conduction band's edge, in Å³", "methods_and_checks": ["Plane-wave PAW DFT, from supercells' stresses, with each method on its own lattice. Against measurements, and as a share of their mean size, HSE06 missed the volumes of 12 dopants in Si, Ge, GaAs and diamond by 20% on average, the pressure shifts of 16 levels in Si, Ge, GaAs and InP by 19%, and the traceless dipoles of 6 defects in Si and diamond by 26%, with every clear sign right. Most of those levels' shifts are largely the band's own. No other host was checked, and so no oxide or nitride."], "members": [{"member": "F on a site of O", "HSE06": 11.9, "DD-r²SCAN": 10.7, "r²SCAN": 11.3}, {"member": "N on a site of O", "HSE06": 12.0, "DD-r²SCAN": 11.5, "r²SCAN": 11.6}], "agreement": {"margin": 0.7, "all methods": {"on_each_member's_sign": {"agree": 2, "disagree": 0}, "on_each_pair's_order": {"agree": 0, "disagree": 0, "too_close_to_tell": 1}}, "DD-r²SCAN against HSE06": {"on_each_member's_sign": {"agree": 2, "disagree": 0}, "on_each_pair's_order": {"agree": 0, "disagree": 0, "too_close_to_tell": 1}, "mean_difference": -0.85, "mean_absolute_difference_as_percent_of_the_mean_size": 7.1, "mean_absolute_difference_in_changes_between_members_as_percent_of_their_mean_size": null}, "r²SCAN against HSE06": {"on_each_member's_sign": {"agree": 2, "disagree": 0}, "on_each_pair's_order": {"agree": 0, "disagree": 0, "too_close_to_tell": 1}, "mean_difference": -0.5, "mean_absolute_difference_as_percent_of_the_mean_size": 4.2, "mean_absolute_difference_in_changes_between_members_as_percent_of_their_mean_size": null}}}]}